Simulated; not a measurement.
{"formula": "GdCdSbO", "space_group": "P4/nmm", "property": "magnetic ground state among collinear orders", "method": {"name": "r²SCAN", "program": "dft", "known_error": "On compounds whose moments are Gd's in our tests, it told rightly whether a magnet has a net moment or is an antiferromagnet in 74 of 88, and gave a net moment to 14 of the 68 antiferromagnets. Its competing phases and elements may have used any of our builds. Put on one zero, their energies agreed within 0.13 meV per atom in nine of ten, but about one magnetic run in fifty ended in another state."}, "notes": ["The moments are spins alone, and a site's is that within a sphere whose radius is about 0.4 of its atom's shortest bond.", "The values with spin–orbit coupling rest on a further run, with no atom moved and the spins started along c. All the others leave it out.", "With spin–orbit coupling a gap in r²SCAN is usually too narrow, so it needn't be nearer the real one than the gap without."], "caution": "Some of these results are doubtful; see the notes after them.", "values": {"magnetic_order": "antiferromagnetic", "kind_of_order_is_decided_in_this_method": true, "net_moment_μB_per_formula_unit": 0.0, "site_moments_μB": {"Gd": [6.87, -6.87]}, "with_spin_orbit": {"sizes_of_spin_moments_μB": {"Gd": 6.84}}, "without_it_on_the_same_k_points": {"sizes_of_spin_moments_μB": {"Gd": 6.87}}, "list_of_orders": [{"order": "spins opposed in all of the Gd–Gd pairs at 3.60 Å, none at 4.22 Å and none at 8.24 Å", "energy_meV_per_magnetic_atom": -5.7}, {"order": "the ground state's order (spins opposed in all of the Gd–Gd pairs at 3.60 Å, none at 4.22 Å and all at 8.24 Å)", "energy_meV_per_magnetic_atom": -5.7}, {"order": "spins opposed in half of the Gd–Gd pairs at 3.60 Å, all at 4.22 Å and half at 8.24 Å", "energy_meV_per_magnetic_atom": -4.4}, {"order": "spins opposed in half of the Gd–Gd pairs at 3.60 Å, half at 4.22 Å and half at 8.24 Å", "energy_meV_per_magnetic_atom": -3.8}, {"order": "parallel spins", "energy_meV_per_magnetic_atom": 0}]}, "structure": {"origin_choice": 2, "cell": {"a": 4.219, "c": 9.698}, "sites": [["Gd", "2c", 0.25, 0.25, 0.3959], ["Cd", "2a", 0.75, 0.25, 0], ["Sb", "2c", 0.25, 0.25, 0.7948], ["O", "2b", 0.75, 0.25, 0.5]], "relaxed_in": "r²SCAN", "starting_structure": "a guess, made by putting other elements into a structure that a learned potential had relaxed, and scaling its cell"}, "ground_state": {"method": "r²SCAN", "program": "dft", "energy_above_hull_meV_per_atom": 53}, "notes_on_the_results": {"notes": ["By their coarse meshes of k-points, the list's energies can be several meV off.", "Spins are opposed in all of the Gd–Gd pairs at 3.60 Å and in none at 4.22 Å. The spins form alternating (100) layers, 2.1 Å apart.", "This is the lowest state found from seven collinear starts. The list's distances and energies, per Gd, are from rougher runs with fewer k-points, on the structure relaxed from parallel spins. With the full k-points, and relaxed only where that promised a gain, this state lies 5.5 meV per Gd below parallel spins. Relaxing this order promised next to no gain, so its structure is the one to which the parallel start relaxed. The list leaves out further states, from −2.2 up.", "Without spin–orbit coupling, a narrow gap in r²SCAN of a compound of Sb, Te, Hg or Tl can be too wide as well as too narrow."]}}